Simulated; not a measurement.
{"property": "nucleation of a metal on a surface: a small cluster, flat against heaped", "metal": "In", "atoms": 4, "substrate": "Ru(0001)", "series": ["In clusters on Ru(0001), by the number of atoms", "Clusters of 4 atoms on Ru(0001), by the metal", "Clusters of 4 In atoms, by the substrate"], "slab": "The slab was cut from the bulk crystal, and its lowest 32 atoms are held. Its cell has 64 atoms.", "method": "Plane-wave PAW DFT, with a dipole correction, a 3×3 k-mesh and 0.15 eV of Gaussian smearing, from which the energies are extrapolated to none. r²SCAN+rVV10 (cutoff 450 eV) chose the structures. RPBE (420 eV) and PBEsol (420 eV) relaxed those again wherever they give a value, with no wider search. Each of these has its own lattice constant, with r²SCAN+rVV10's c/a. In the DFT code each final energy had a search for lower electronic states with collinear spins, which doesn't try every magnetic order. There is no spin–orbit, zero-point or thermal term, and no vibrations were calculated. The free atom is in each method's lowest state, which needn't be the real atom's.", "search": "The learned potentials PET-MAD-S v1.6.0 and PET-OMat-S v1.0.0 (with D3) relaxed 200 random, grown and altered starts, and any that split or came within 4.3 Å of its periodic image was dropped. r²SCAN+rVV10 at 450 eV on a 2×2 k-mesh shifted off Γ began to relax 14 of their low structures, and went on with 7, of which 4 had the full settings. A potential also chose some of the relaxations' steps, but every structure here ends on DFT's own forces (at most 0.06 eV/Å, or 0.08 in the other relaxed methods).", "definitions": "A cluster is heaped if an atom sits on top of others, or stands over 1.2 Å above one and clearly further from the slab, so an upright one counts. Any other is called flat, and can be tilted, puckered or even three-dimensional. Either may be a saddle. One under which a bond of the slab has parted counts apart, as reacted. Reactions, alloying and defects weren't searched for. But for their difference, the energies are of the lower of flat and heaped, and a positive binding is a gain.", "known_errors": "This method missed our own marks against measurements. In r²SCAN+rVV10, dimers' binding on metals had a median error of 47% (0.09 eV; always guessing the measured median gives 34%), too strong in 6 of 14, with the right sign in 10 of 11 changes over 0.1 eV. Lone atoms' binding, nearly all on metals, had a median error of 26% (0.53 eV; always guessing the measured median gives 15%), too strong in 21 of 26, with the right sign in 48 of 62 changes over 0.1 eV. Whether the flat cluster of six is the lower gave the observed wetting in 50 of 59 pairs, and wrongly said 'wets' in 9 and 'does not wet' in 0, while guessing that metals alone are wetted gets 50. No nitride, silica or passivated face was among these. A search of twice the effort from another seed, on 25 random pairs of this sort, ended over 0.1 eV lower for 8 of 129 structures and as much higher for 1 (by at most 1.2 eV, or 11% of that one's binding against free atoms). It found 6 forms that the first hadn't, and missed 3. With a denser mesh (and a metal one layer thicker) or a wider sheet, the binding per atom of 12 clusters of four against free atoms moved by at most 0.09 eV (2%). Heaped less flat moved by at most 0.11 eV (10% of its mean size), but for one case whose new search missed the lowest heap, by 2.0 eV.", "doubts": ["Some of these results are doubtful; see the notes after them."], "energies_eV": {"heaped less flat, for the whole cluster (positive if flat is lower)": {"r²SCAN+rVV10": 1.18, "RPBE": 0.81, "PBEsol": 1.15}, "binding per atom, against lone adatoms": {"r²SCAN+rVV10": 0.11, "RPBE": 0.04, "PBEsol": 0.11}, "binding of the last atom, against a lone adatom": {"r²SCAN+rVV10": 0.11, "RPBE": 0.01, "PBEsol": 0.11}, "binding per atom, against free atoms": {"r²SCAN+rVV10": 3.63, "RPBE": 2.73, "PBEsol": 3.62}, "binding against two clusters, of 2 and 2 atoms": {"r²SCAN+rVV10": 0.32, "RPBE": 0.11, "PBEsol": 0.32}}, "agreement_on_the_sign": {"heaped less flat, for the whole cluster (positive if flat is lower)": "all 3 methods agree", "binding per atom, against lone adatoms": "too close to tell, as a value is within 0.04 eV of zero"}, "structures_in_r²SCAN+rVV10": {"surface_cell_ang": [[10.79, 0.0], [5.39, 9.34]], "flat": {"shape": "planar", "raised_atoms": 0, "distances_between_neighbours_ang": [3.02, 3.05, 3.16, 3.17], "each_atom's_nearest_in_the_slab_ang": ["Ru 2.72, Ru 2.81, Ru 2.86", "Ru 2.72, Ru 2.81, Ru 2.85", "Ru 2.73, Ru 2.83, Ru 2.85", "Ru 2.73, Ru 2.83, Ru 2.85"], "heights_over_the_clean_slab's_highest_atom_but_H_ang": [2.31, 2.31, 2.34, 2.34], "largest_move_of_a_slab_atom_but_H_ang": 0.06, "bader_charge_e": 1.02, "atoms'_Hirshfeld_moments_muB": [0.0, 0.0, 0.0, 0.0], "moment_of_the_cell_muB": 0.0, "work_function_eV": 4.53, "binding_within_the_cluster_lifted_off_and_frozen_eV": 4.95, "binding_of_that_frozen_cluster_to_the_slab_eV": 9.57, "distance_to_its_periodic_image_ang": 6.6, "atoms_from_its_middle_ang": ["In -1.53 -1.58 -0.01", "In 1.53 -1.58 -0.02", "In -1.51 1.58 0.02", "In 1.51 1.58 0.01"], "nearest_slab_atoms_ang": ["Ru -2.74 -2.39 -2.31", "Ru 2.74 -2.39 -2.31", "Ru 2.72 2.33 -2.32", "Ru -2.72 2.33 -2.32", "Ru 1.36 0.00 -2.33", "Ru -1.36 0.00 -2.33", "Ru 0.00 2.32 -2.29", "Ru 0.00 -2.39 -2.29"]}, "heaped": {"shape": "three-dimensional", "raised_atoms": 1, "distances_between_neighbours_ang": [2.87, 2.87, 2.87, 3.57, 3.58, 3.58], "each_atom's_nearest_in_the_slab_ang": ["Ru 2.59, Ru 2.93, Ru 2.93", "Ru 2.59, Ru 2.93, Ru 2.93", "Ru 4.53", "Ru 2.59, Ru 2.93, Ru 2.93"], "heights_over_the_clean_slab's_highest_atom_but_H_ang": [2.31, 2.31, 4.3, 2.31], "largest_move_of_a_slab_atom_but_H_ang": 0.07, "bader_charge_e": 0.89, "atoms'_Hirshfeld_moments_muB": [0.0, 0.0, 0.0, 0.0], "moment_of_the_cell_muB": 0.0, "work_function_eV": 4.32, "binding_within_the_cluster_lifted_off_and_frozen_eV": 4.72, "binding_of_that_frozen_cluster_to_the_slab_eV": 8.61, "distance_to_its_periodic_image_ang": 7.2, "atoms_from_its_middle_ang": ["In -1.79 -1.03 -0.50", "In 0.00 2.06 -0.50", "In 0.00 0.00 1.49", "In 1.79 -1.03 -0.50"], "nearest_slab_atoms_ang": ["Ru -2.75 -1.59 -2.84", "Ru 2.75 -1.59 -2.84", "Ru 0.00 3.18 -2.84", "Ru 1.38 0.79 -2.76", "Ru -1.37 0.79 -2.75", "Ru 0.00 -1.59 -2.75"]}}, "lone_adatom": {"binding_against_the_free_atom_eV": {"r²SCAN+rVV10": 3.52, "RPBE": 2.7, "PBEsol": 3.51}, "in_r²SCAN+rVV10": {"each_atom's_nearest_in_the_slab_ang": ["Ru 2.74, Ru 2.74, Ru 2.74"], "heights_over_the_clean_slab's_highest_atom_but_H_ang": [2.21], "largest_move_of_a_slab_atom_but_H_ang": 0.08, "bader_charge_e": 0.37, "atoms'_Hirshfeld_moments_muB": [0.0], "moment_of_the_cell_muB": 0.0, "work_function_eV": 4.76}}, "free_atom's_unpaired_electrons": {"r²SCAN+rVV10": 1.0, "RPBE": 1.0, "PBEsol": 1.0}, "clean_slab_in_r²SCAN+rVV10": {"work_function_eV": 5.15}, "other_runs": "Those of the lone adatom, the clean slab and the other references are in this pair's record of two atoms, and each smaller cluster's in its own.", "notes_on_the_results": {"doubts": ["With 4 In a learned potential gave a lower structure that came too near its periodic image, such as an endless chain, so a larger cell may hold a lower and longer shape.", "The program questioned the state or energy of the lone adatom in r²SCAN+rVV10 (unconfirmed_nonmagnetic_state), the flat cluster of 3 in r²SCAN+rVV10 (unconfirmed_nonmagnetic_state), the flat cluster in r²SCAN+rVV10 (unconfirmed_nonmagnetic_state) and the heaped cluster in r²SCAN+rVV10 (unconfirmed_nonmagnetic_state)."]}, "run_times": ["search for a cluster's structures on the learned potential PET-MAD-S v1.6.0 (68 atoms): 258 s on 8 vCPUs (Intel Xeon).", "search for a cluster's structures on the learned potential PET-OMat-S v1.0.0 (68 atoms): 255 s on 8 vCPUs (AMD EPYC).", "r²SCAN+rVV10 points of a first look at a cluster (first steps chosen on PET-MAD-S v1.6.0, corrected to them), in the DFT code, 7 runs (68 atoms): 55 to 70 s each on 8 vCPUs (AMD EPYC).", "r²SCAN+rVV10 points of a first look at a cluster (first steps chosen on PET-OMat-S v1.0.0, corrected to them), in the DFT code, 7 runs (68 atoms): 57 to 66 s each on 8 vCPUs (AMD EPYC).", "r²SCAN+rVV10 points that relax a cluster (first steps chosen on PET-OMat-S v1.0.0, corrected to them), in the DFT code (68 atoms): 180 s on 8 vCPUs (AMD EPYC).", "r²SCAN+rVV10 points that relax a cluster (first steps chosen on PET-MAD-S v1.6.0, corrected to them), in the DFT code, 2 runs (68 atoms): 73 to 123 s each on 8 vCPUs (AMD EPYC).", "r²SCAN+rVV10 points that relax a cluster, with the search for lower states (first steps chosen on PET-OMat-S v1.0.0, corrected to them), in the DFT code, 2 runs (68 atoms): 929 to 1,002 s each on 16 vCPUs (AMD EPYC).", "r²SCAN+rVV10 points that relax a cluster, with the search for lower states (first steps chosen on PET-MAD-S v1.6.0, corrected to them), in the DFT code, 2 runs (68 atoms): 992 to 1,026 s each on 16 vCPUs (AMD EPYC).", "RPBE points that relax a cluster, with the search for lower states (first steps chosen on PET-OMat-S v1.0.0, corrected to them), in the DFT code (68 atoms): 433 s on 16 vCPUs (Intel Xeon).", "PBEsol points that relax a cluster, with the search for lower states (first steps chosen on PET-OMat-S v1.0.0, corrected to them), in the DFT code (68 atoms): 265 s on 16 vCPUs (Intel Xeon).", "r²SCAN+rVV10 single points of a cluster lifted off its slab, with the search for lower states, in the DFT code, 2 runs (4 atoms): 48 to 56 s each on 8 vCPUs (AMD EPYC).", "RPBE points that relax a cluster, with the search for lower states (first steps chosen on PET-MAD-S v1.6.0, corrected to them), in the DFT code (68 atoms): 416 s on 16 vCPUs (Intel Xeon 6975P-C).", "PBEsol points that relax a cluster, with the search for lower states (first steps chosen on PET-MAD-S v1.6.0, corrected to them), in the DFT code (68 atoms): 252 s on 16 vCPUs (AMD EPYC)."]}